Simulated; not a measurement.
{"material": "I4₁/amd ZrSiO₄(100) on F-43m BAs(111)B", "family": "junctions of semiconductors and insulators", "design": {"substrate": "BAs", "film": "ZrSiO4", "fit": 1}, "method": "One abrupt interface between two stoichiometric slabs in vacuum, at 0 K, with the film strained to the substrate. Indices are on the axes of each space group's standard setting. Each crystal was relaxed beforehand in r²SCAN+rVV10 in VASP. The learned potential PET-MAD ranked its faces and endings, and with D3 chose the arrangement, and but for magnetic metals and some other magnets set the film's thinning and inner displacements and each slab's far face, which DFT holds as they are. r²SCAN+rVV10 in our DFT code (PAW, 480 eV, dipole correction) relaxed up to 6 Å on each side of the interface, and the same atoms of each slab alone, for up to three pairs of endings. The values are those of the pair with the highest work of separation less the cost of its two cuts, which is the potential's less what the bare slabs gain in DFT. Band edges are those of the unstrained bulk crystals in HSE06, plus any spin–orbit shift from r²SCAN in VASP, lined up by the atoms' potentials in each slab's middle, and followed to the interface along any field there.", "check_against_measurements": {"summary": "The valence offsets were compared with published measurements on 103 pairs, whatever face was measured, and the conduction offsets on 40, many of them derived from measured gaps. They were 0.91 and 0.93 eV off (root mean square). Half of the valence offsets were within 0.38 eV, but 19 missed by over 1 eV, and the worst by 3.9 eV. Sorted afterwards, those with a face that is said to be made neutral by a partly filled plane, or with a warning of a field, did no better than predicting no change, and those with a gap of over 6 eV were about 1.2 eV off. The work and the dipole are unchecked. About a fifth of the library was added after this comparison: most of its magnets, ordered alloys and semimetals, every crystal of over 24 atoms, and those with Pr, Nd or a noble gas.", "properties": {"valence offset": {"bar": "missed, with a mean error in a change of 0.92 eV, against a bar of 0.35 and 1.76 for predicting no change", "least_change_taken_as_resolved": "0.95 eV"}, "conduction offset": {"bar": "missed, with a mean error in a change of 0.70 eV, against a bar of 0.35 and 1.42 for predicting no change", "least_change_taken_as_resolved": "0.95 eV"}}}, "known_limit": "Our DFT code often warns that a k-mesh, which is shifted off Γ, lacks the crystal's symmetry. For 107 bulk crystals with that warning, the HSE06 gaps were within 0.1 eV of VASP's. Its effect on the slabs is untested.", "warnings": ["Nothing tests how far the two crystals would react in time, or whether this interface could be grown. Other faces, endings or oxygen contents can give very different values."], "caution": "Some of these results are doubtful; see the notes after them.", "substrate": {"formula": "BAs", "space_group": "F-43m", "lattice_lengths_A": [4.78, 4.78, 4.78], "face": "(111)B", "cells_in_the_ending": 4, "outer_planes_before_relaxing": "B, As₄ at 2.1 Å, B₄ at 2.8 Å", "on_the_relaxed_bare_face": "each element's outermost atom lies at a depth of 0.0 Å for B and 0.5 Å for As", "hse06_gap_eV": 1.75, "r2scan_rvv10_gap_without_spin_orbit_coupling_eV": 1.34, "spin_orbit_coupling_included": true, "bare_ionisation_energy_eV": 5.31, "bare_electron_affinity_eV": 3.56}, "film": {"formula": "ZrSiO4", "space_group": "I4_1/amd", "lattice_lengths_A": [6.605, 6.605, 5.99], "face": "(100)", "cells_in_the_ending": 1, "outer_planes_before_relaxing": "O₂, Zr₂Si₂O₄ at 1.2 Å, O₂ at 2.4 Å", "on_the_relaxed_bare_face": "each element's outermost atom lies at a depth of 0.0 Å for O, 1.1 Å for Si and 1.2 Å for Zr", "note": "The lattice lengths are the unstrained crystal's, and the bare levels the strained film's.", "hse06_gap_eV": 6.49, "r2scan_rvv10_gap_without_spin_orbit_coupling_eV": 5.27, "spin_orbit_coupling_included": true, "bare_ionisation_energy_eV": 9.03, "bare_electron_affinity_eV": 2.54}, "fit": "2 cells of ZrSiO₄(100) on 8 of BAs(111)B, with [010] along [10-1], in 79.2 Å² and 272 atoms; the film is strained by +2.4% and −2.2% in the plane and +0.5% along its normal", "values": {"valence_offset_eV": -4.94, "conduction_offset_eV": -0.21, "work_of_separation_J_per_m2": 0.79, "shortest_distance_across_A": 1.35, "interface_dipole_eV": -1.23, "alignment": "staggered (type II), with the lower conduction edge in ZrSiO₄ and the higher valence edge in BAs"}, "standard_errors": {}, "definitions": {"valence_offset_eV": "The film's valence edge less the substrate's.", "conduction_offset_eV": "The film's conduction edge less the substrate's.", "work_of_separation_J_per_m2": "The energy to part the interface into two relaxed slabs, with the film still strained.", "shortest_distance_across_A": "The shortest distance between an atom of the substrate and one of the film.", "interface_dipole_eV": "How far joining raises the film's levels against the substrate's, from where a common vacuum level puts them."}, "search": ["the learned potential PET-MAD, with D3's dispersion, relaxed 32 placings of 2 pairs of endings, and has a work of separation of 1.06 J/m² for this one", "BAs(111)B is made neutral by a partly filled outer plane, and ends, before relaxing and in 4 cells of its face, in B, As₄ at 2.1 Å, B₄ at 2.8 Å", "ZrSiO₄ ends, before relaxing and in one cell of its face, in O₂, Zr₂Si₂O₄ at 1.2 Å, O₂ at 2.4 Å"], "other_endings": ["in the same DFT with BAs ending in As₃, B₄ at 0.7 Å, As₄ at 2.8 Å, which ranks 0.06 J/m² behind: valence offset −3.78 eV, conduction offset +0.96 eV, dipole −0.65 eV and work of separation 0.64 J/m², with a bare ionisation energy of 5.90 eV for BAs and O–As nearest across (its joined cell's furthest atom, of B, moved 0.86 Å; less sure, for states deep in a bare slab's gap)"], "bonding": "shortest distance across 1.35 Å (O–B, the film's atom first); contacts within 1.17 times their covalent radii and 0.7 Å of both atoms' shortest: O–B 2.5 per nm² at 1.35–1.41 Å, Zr–As 2.5 per nm² at 3.31–3.43 Å", "structure": {"cell_A": [[6.761, 0.0, 0.0], [0.0, 11.71, 0.0], [0.0, 0.0, 56.0]], "symbols": "B B B As As As As B B B B As As As As B B B B As As As As B B B B As As As As B B B B As As As As B B B B As As As As B B B B As As As As B B B B As As As As B B B B As As As As B B B B As As As As B B B B As As As As B B B B As As As As B B B B As As As As B B B B As As As As B B B B As As As As B B B B As As As As B O O Zr Zr Si Si O O O O O O O O Zr Zr Si Si O O O O O O O O Zr Zr Si Si O O O O O O O O Zr Zr Si Si O O O O O O O O Zr Zr Si Si O O O O O O O O Zr Zr Si Si O O O O O O O O Zr Zr Si Si O O O O O O O O Zr Zr Si Si O O O O O O O O Zr Zr Si Si O O O O O O O O Zr Zr Si Si O O O O O O O O Zr Zr Si Si O O O O O O O O Zr Zr Si Si O O O O O O", "substrate_atoms": 128, "positions_from_the_learned_potential_A": [[0.07, 3.87, 7.53], [1.69, 1.06, 7.53], [3.32, 3.87, 7.53], [3.5, 1.89, 7.67], [1.69, 5.02, 7.67], [6.65, 1.89, 7.67], [5.07, 4.88, 7.73], [1.69, 4.89, 9.82], [3.39, 1.95, 9.82], [5.07, 4.88, 9.87], [6.76, 1.95, 9.82], [5.07, 2.93, 10.52], [6.76, 0.0, 10.52], [1.69, 2.93, 10.51], [3.39, 0.0, 10.52], [0.0, 0.0, 12.58], [5.07, 2.93, 12.58], [3.38, -0.0, 12.58], [1.69, 2.93, 12.58], [0.0, 3.9, 13.27], [1.69, 0.98, 13.27], [3.38, 3.9, 13.27], [5.07, 0.98, 13.27], [1.69, 0.98, 15.34], [0.0, 3.9, 15.34], [5.07, 0.98, 15.34], [3.38, 3.9, 15.34], [1.69, 4.88, 16.03], [3.38, 1.95, 16.03], [5.07, 4.88, 16.03], [0.0, 1.95, 16.03], [3.38, 1.95, 18.1], [1.69, 4.88, 18.1], [0.0, 1.95, 18.1], [5.07, 4.88, 18.1], [0.0, 0.0, 18.79], [5.07, 2.93, 18.79], [3.38, -0.0, 18.79], [1.69, 2.93, 18.79], [5.07, 2.93, 20.86], [3.38, 5.85, 20.86], [1.69, 2.93, 20.86], [0.0, 5.85, 20.86], [1.69, 0.98, 21.55], [0.0, 3.9, 21.55], [5.07, 0.98, 21.55], [3.38, 3.9, 21.55], [6.76, 3.91, 23.65], [1.66, 0.97, 23.6], [3.38, 3.9, 23.61], [5.09, 0.97, 23.6], [3.38, 1.91, 24.17], [1.7, 4.9, 24.33], [6.76, 1.96, 24.38], [5.06, 4.9, 24.33], [1.71, 4.92, 26.41], [3.38, 1.83, 26.13], [5.03, 4.92, 26.41], [6.76, 1.91, 26.56], [4.94, 2.92, 26.96], [3.37, 5.82, 27.3], [1.8, 2.92, 26.96], [6.75, 5.86, 27.19], [3.37, 2.99, 28.27], [3.45, 9.72, 7.53], [5.07, 6.91, 7.53], [6.7, 9.73, 7.53], [0.11, 7.75, 7.67], [5.07, 10.87, 7.67], [3.27, 7.74, 7.67], [1.69, 10.74, 7.73], [5.07, 10.74, 9.82], [0.01, 7.8, 9.82], [1.69, 10.74, 9.87], [3.38, 7.8, 9.82], [1.69, 8.78, 10.52], [3.38, 5.86, 10.52], [5.07, 8.79, 10.51], [0.01, 5.86, 10.52], [3.38, 5.85, 12.58], [1.69, 8.78, 12.58], [0.0, 5.85, 12.58], [5.07, 8.78, 12.58], [3.38, 9.76, 13.27], [5.07, 6.83, 13.27], [0.0, 9.76, 13.27], [1.69, 6.83, 13.27], [5.07, 6.83, 15.34], [3.38, 9.76, 15.34], [1.69, 6.83, 15.34], [0.0, 9.76, 15.34], [5.07, 10.73, 16.03], [6.76, 7.81, 16.03], [1.69, 10.73, 16.03], [3.38, 7.81, 16.03], [0.0, 7.81, 18.1], [5.07, 10.73, 18.1], [3.38, 7.81, 18.1], [1.69, 10.73, 18.1], [3.38, 5.85, 18.79], [1.69, 8.78, 18.79], [0.0, 5.85, 18.79], [5.07, 8.78, 18.79], [1.69, 8.78, 20.86], [0.0, 0.0, 20.86], [5.07, 8.78, 20.86], [3.38, -0.0, 20.86], [5.07, 6.83, 21.55], [3.38, 9.76, 21.55], [1.69, 6.83, 21.55], [0.0, 9.76, 21.55], [3.38, 9.77, 23.66], [5.04, 6.82, 23.6], [6.76, 9.76, 23.62], [1.71, 6.82, 23.6], [6.76, 7.77, 24.18], [5.08, 10.75, 24.34], [3.38, 7.81, 24.38], [1.67, 10.75, 24.34], [5.1, 10.79, 26.43], [6.75, 7.7, 26.16], [1.65, 10.79, 26.43], [3.37, 7.76, 26.58], [1.58, 8.8, 26.98], [6.75, 11.71, 27.31], [5.17, 8.8, 26.98], [3.37, 0.01, 27.2], [6.75, 8.58, 28.23], [3.37, 5.27, 48.47], [6.75, 6.27, 48.47], [6.75, 2.06, 47.24], [3.37, 3.63, 47.24], [3.37, 0.62, 47.41], [6.75, 5.07, 47.4], [2.16, 1.73, 47.42], [1.2, 3.96, 47.42], [4.58, 1.73, 47.42], [5.54, 3.96, 47.42], [6.75, 6.04, 46.06], [3.37, 5.51, 46.06], [6.75, 2.51, 45.19], [3.37, 3.19, 45.19], [3.37, 5.06, 43.98], [6.75, 0.64, 43.98], [6.75, 3.58, 43.97], [3.37, 2.11, 43.97], [5.51, 4.62, 43.97], [4.61, 1.07, 43.97], [1.23, 4.62, 43.97], [2.13, 1.07, 43.97], [3.37, 3.17, 42.75], [6.75, 2.53, 42.75], [3.36, 5.46, 41.88], [6.76, 6.09, 41.88], [6.75, 2.11, 40.65], [3.37, 3.58, 40.65], [3.37, 0.66, 40.65], [6.75, 5.03, 40.65], [2.14, 1.7, 40.65], [1.22, 3.99, 40.65], [4.61, 1.71, 40.66], [5.51, 3.99, 40.66], [6.75, 6.1, 39.43], [3.37, 5.45, 39.43], [6.74, 2.53, 38.56], [3.38, 3.17, 38.56], [3.37, 5.04, 37.33], [6.75, 0.65, 37.33], [6.75, 3.59, 37.33], [3.37, 2.11, 37.33], [5.52, 4.63, 37.33], [4.61, 1.06, 37.33], [1.23, 4.63, 37.34], [2.13, 1.06, 37.34], [3.37, 3.17, 36.11], [6.75, 2.53, 36.11], [3.36, 5.46, 35.24], [6.76, 6.09, 35.24], [6.75, 2.11, 34.04], [3.37, 3.58, 34.08], [3.37, 0.65, 34.02], [6.75, 5.02, 34.04], [2.14, 1.7, 34.0], [1.24, 4.0, 34.02], [4.6, 1.7, 34.0], [5.5, 4.0, 34.02], [6.75, 6.06, 32.78], [3.37, 5.5, 32.77], [6.75, 2.57, 31.95], [3.37, 3.2, 31.95], [3.37, 5.11, 30.77], [6.75, 0.7, 30.69], [6.75, 3.54, 30.64], [3.37, 2.05, 30.83], [5.52, 4.64, 30.6], [4.6, 1.04, 30.7], [1.22, 4.64, 30.6], [2.14, 1.04, 30.7], [3.37, 3.17, 29.6], [6.75, 2.4, 29.53], [3.37, 11.13, 48.47], [6.75, 0.42, 48.47], [6.75, 7.91, 47.24], [3.37, 9.48, 47.24], [3.37, 6.47, 47.41], [6.75, 10.93, 47.4], [2.16, 7.59, 47.42], [1.2, 9.81, 47.42], [4.58, 7.59, 47.42], [5.54, 9.81, 47.42], [6.75, 0.18, 46.06], [3.37, 11.37, 46.06], [6.75, 8.36, 45.19], [3.37, 9.04, 45.19], [3.37, 10.91, 43.98], [6.75, 6.49, 43.98], [6.75, 9.44, 43.97], [3.37, 7.96, 43.97], [5.51, 10.48, 43.97], [4.61, 6.92, 43.97], [1.23, 10.48, 43.97], [2.13, 6.92, 43.97], [3.37, 9.02, 42.75], [6.75, 8.38, 42.75], [3.36, 11.31, 41.88], [6.76, 0.24, 41.88], [6.75, 7.97, 40.65], [3.37, 9.43, 40.65], [3.37, 6.52, 40.65], [6.75, 10.89, 40.65], [2.14, 7.56, 40.65], [1.22, 9.85, 40.65], [4.61, 7.56, 40.66], [5.51, 9.84, 40.66], [6.75, 0.24, 39.43], [3.37, 11.31, 39.43], [6.74, 8.38, 38.56], [3.38, 9.02, 38.56], [3.37, 10.9, 37.33], [6.75, 6.51, 37.33], [6.75, 9.44, 37.33], [3.37, 7.96, 37.33], [5.52, 10.49, 37.33], [4.61, 6.92, 37.33], [1.23, 10.49, 37.34], [2.13, 6.91, 37.34], [3.37, 9.02, 36.11], [6.75, 8.38, 36.11], [3.36, 11.31, 35.24], [6.76, 0.24, 35.24], [6.75, 7.98, 34.07], [3.37, 9.44, 34.05], [3.37, 6.53, 34.04], [6.75, 10.9, 34.01], [2.12, 7.56, 34.02], [1.22, 9.85, 33.99], [4.62, 7.56, 34.02], [5.52, 9.85, 34.0], [6.75, 0.25, 32.78], [3.37, 11.3, 32.78], [6.75, 8.35, 31.94], [3.37, 8.99, 31.93], [3.37, 10.85, 30.71], [6.75, 6.45, 30.76], [6.75, 9.48, 30.79], [3.37, 8.02, 30.62], [5.53, 10.5, 30.67], [4.6, 6.92, 30.6], [1.22, 10.5, 30.67], [2.14, 6.92, 30.6], [3.37, 9.17, 29.51], [6.75, 8.33, 29.57]], "relaxed_positions_A": [[0.07, 3.87, 7.53], [1.69, 1.06, 7.53], [3.32, 3.87, 7.53], [3.5, 1.89, 7.67], [1.69, 5.02, 7.67], [6.65, 1.89, 7.67], [5.07, 4.88, 7.73], [1.69, 4.89, 9.82], [3.39, 1.95, 9.82], [5.07, 4.88, 9.87], [6.76, 1.95, 9.82], [5.07, 2.93, 10.52], [6.76, 0.0, 10.52], [1.69, 2.93, 10.51], [3.39, 0.0, 10.52], [0.0, 0.0, 12.58], [5.07, 2.93, 12.58], [3.38, 0.0, 12.58], [1.69, 2.93, 12.58], [0.0, 3.9, 13.27], [1.69, 0.98, 13.27], [3.38, 3.9, 13.27], [5.07, 0.98, 13.27], [1.69, 0.98, 15.34], [0.0, 3.9, 15.34], [5.07, 0.98, 15.34], [3.38, 3.9, 15.34], [1.69, 4.88, 16.03], [3.38, 1.95, 16.03], [5.07, 4.88, 16.03], [0.0, 1.95, 16.03], [3.38, 1.95, 18.1], [1.69, 4.88, 18.1], [0.0, 1.95, 18.1], [5.07, 4.88, 18.1], [0.0, 0.0, 18.79], [5.07, 2.93, 18.79], [3.38, 0.0, 18.79], [1.69, 2.93, 18.79], [5.07, 2.93, 20.86], [3.38, 5.85, 20.86], [1.69, 2.93, 20.86], [0.0, 5.85, 20.86], [1.69, 0.98, 21.55], [0.0, 3.9, 21.55], [5.07, 0.98, 21.55], [3.38, 3.9, 21.55], [6.76, 3.93, 23.64], [1.67, 0.99, 23.6], [3.38, 3.92, 23.62], [5.09, 0.99, 23.6], [3.38, 1.93, 24.2], [1.69, 4.92, 24.31], [6.76, 1.98, 24.37], [5.07, 4.92, 24.31], [1.7, 4.94, 26.36], [3.38, 1.86, 26.19], [5.05, 4.94, 26.36], [6.76, 1.92, 26.53], [4.98, 2.97, 26.94], [3.38, 5.79, 27.26], [1.78, 2.97, 26.94], [6.76, 5.82, 27.24], [3.38, 3.13, 28.22], [3.45, 9.72, 7.53], [5.07, 6.91, 7.53], [6.7, 9.73, 7.53], [0.11, 7.75, 7.67], [5.07, 10.87, 7.67], [3.27, 7.74, 7.67], [1.69, 10.74, 7.73], [5.07, 10.74, 9.82], [0.01, 7.8, 9.82], [1.69, 10.74, 9.87], [3.38, 7.8, 9.82], [1.69, 8.78, 10.52], [3.38, 5.86, 10.52], [5.07, 8.79, 10.51], [0.01, 5.86, 10.52], [3.38, 5.85, 12.58], [1.69, 8.78, 12.58], [0.0, 5.85, 12.58], [5.07, 8.78, 12.58], [3.38, 9.76, 13.27], [5.07, 6.83, 13.27], [0.0, 9.76, 13.27], [1.69, 6.83, 13.27], [5.07, 6.83, 15.34], [3.38, 9.76, 15.34], [1.69, 6.83, 15.34], [0.0, 9.76, 15.34], [5.07, 10.73, 16.03], [6.76, 7.81, 16.03], [1.69, 10.73, 16.03], [3.38, 7.81, 16.03], [0.0, 7.81, 18.1], [5.07, 10.73, 18.1], [3.38, 7.81, 18.1], [1.69, 10.73, 18.1], [3.38, 5.85, 18.79], [1.69, 8.78, 18.79], [0.0, 5.85, 18.79], [5.07, 8.78, 18.79], [1.69, 8.78, 20.86], [0.0, 0.0, 20.86], [5.07, 8.78, 20.86], [3.38, 0.0, 20.86], [5.07, 6.83, 21.55], [3.38, 9.76, 21.55], [1.69, 6.83, 21.55], [0.0, 9.76, 21.55], [3.38, 9.78, 23.66], [5.05, 6.85, 23.61], [6.76, 9.78, 23.63], [1.7, 6.85, 23.61], [6.76, 7.79, 24.25], [5.08, 10.78, 24.33], [3.38, 7.82, 24.38], [1.68, 10.78, 24.33], [5.1, 10.83, 26.39], [6.76, 7.73, 26.28], [1.66, 10.83, 26.39], [3.38, 7.76, 26.57], [1.64, 8.87, 26.99], [6.76, 11.72, 27.3], [5.12, 8.87, 26.99], [3.38, -0.0, 27.23], [6.76, 8.54, 28.1], [3.37, 5.18, 48.41], [6.76, 6.18, 48.41], [6.75, 1.97, 47.17], [3.37, 3.53, 47.17], [3.37, 0.53, 47.34], [6.76, 4.98, 47.34], [2.17, 1.64, 47.35], [1.2, 3.87, 47.35], [4.58, 1.64, 47.35], [5.55, 3.87, 47.35], [6.75, 5.94, 45.99], [3.38, 5.42, 45.99], [6.75, 2.41, 45.12], [3.37, 3.09, 45.12], [3.37, 4.96, 43.91], [6.75, 0.54, 43.91], [6.75, 3.49, 43.9], [3.38, 2.02, 43.9], [5.52, 4.53, 43.9], [4.61, 0.98, 43.9], [1.23, 4.53, 43.9], [2.13, 0.98, 43.9], [3.37, 3.07, 42.68], [6.76, 2.43, 42.68], [3.37, 5.36, 41.81], [6.76, 6.0, 41.81], [6.76, 2.02, 40.59], [3.37, 3.49, 40.59], [3.38, 0.57, 40.59], [6.75, 4.94, 40.59], [2.14, 1.61, 40.59], [1.23, 3.9, 40.58], [4.62, 1.61, 40.59], [5.52, 3.89, 40.59], [6.75, 6.0, 39.36], [3.38, 5.36, 39.36], [6.75, 2.43, 38.49], [3.38, 3.07, 38.49], [3.38, 4.95, 37.27], [6.75, 0.56, 37.27], [6.76, 3.49, 37.27], [3.37, 2.01, 37.27], [5.52, 4.54, 37.27], [4.61, 0.97, 37.26], [1.23, 4.54, 37.27], [2.14, 0.97, 37.27], [3.37, 3.07, 36.04], [6.76, 2.43, 36.04], [3.37, 5.36, 35.17], [6.76, 6.0, 35.17], [6.76, 2.02, 33.94], [3.38, 3.49, 33.98], [3.37, 0.56, 33.94], [6.76, 4.93, 33.95], [2.14, 1.61, 33.95], [1.24, 3.9, 33.96], [4.61, 1.61, 33.95], [5.51, 3.9, 33.96], [6.76, 5.99, 32.71], [3.38, 5.39, 32.72], [6.76, 2.48, 31.89], [3.38, 3.09, 31.91], [3.38, 5.0, 30.67], [6.76, 0.59, 30.56], [6.76, 3.45, 30.58], [3.38, 1.95, 30.78], [5.52, 4.54, 30.56], [4.61, 0.93, 30.68], [1.23, 4.54, 30.56], [2.14, 0.93, 30.68], [3.38, 3.06, 29.57], [6.76, 2.31, 29.46], [3.37, 11.03, 48.41], [6.76, 0.32, 48.41], [6.75, 7.82, 47.17], [3.37, 9.39, 47.17], [3.37, 6.38, 47.34], [6.76, 10.83, 47.34], [2.17, 7.49, 47.35], [1.2, 9.72, 47.35], [4.58, 7.49, 47.35], [5.55, 9.72, 47.35], [6.75, 0.09, 45.99], [3.38, 11.27, 45.99], [6.75, 8.27, 45.12], [3.37, 8.95, 45.12], [3.37, 10.82, 43.91], [6.75, 6.4, 43.91], [6.75, 9.34, 43.9], [3.38, 7.87, 43.9], [5.52, 10.39, 43.9], [4.61, 6.83, 43.9], [1.23, 10.39, 43.9], [2.13, 6.83, 43.9], [3.37, 8.93, 42.68], [6.76, 8.29, 42.68], [3.37, 11.22, 41.81], [6.76, 0.15, 41.81], [6.76, 7.87, 40.59], [3.37, 9.34, 40.59], [3.38, 6.42, 40.59], [6.75, 10.79, 40.59], [2.14, 7.47, 40.59], [1.23, 9.75, 40.58], [4.62, 7.47, 40.59], [5.52, 9.75, 40.59], [6.75, 0.15, 39.36], [3.38, 11.21, 39.36], [6.75, 8.29, 38.49], [3.38, 8.93, 38.49], [3.38, 10.8, 37.27], [6.75, 6.41, 37.27], [6.76, 9.35, 37.27], [3.37, 7.87, 37.27], [5.52, 10.39, 37.27], [4.61, 6.82, 37.26], [1.23, 10.39, 37.27], [2.14, 6.82, 37.27], [3.37, 8.93, 36.04], [6.76, 8.29, 36.04], [3.37, 11.22, 35.17], [6.76, 0.15, 35.17], [6.76, 7.88, 33.95], [3.38, 9.35, 33.94], [3.37, 6.44, 33.96], [6.76, 10.8, 33.93], [2.13, 7.47, 33.96], [1.23, 9.75, 33.93], [4.62, 7.47, 33.96], [5.52, 9.75, 33.94], [6.76, 0.16, 32.71], [3.38, 11.2, 32.72], [6.76, 8.27, 31.84], [3.38, 8.89, 31.87], [3.38, 10.75, 30.6], [6.76, 6.35, 30.63], [6.76, 9.35, 30.65], [3.38, 7.91, 30.57], [5.53, 10.39, 30.57], [4.6, 6.82, 30.57], [1.23, 10.39, 30.57], [2.15, 6.82, 30.57], [3.38, 9.05, 29.45], [6.76, 8.18, 29.46]], "largest_force_eV_per_A": 0.048}, "notes_on_the_results": {"warnings": ["The slab of BAs carries a field, by which its levels are put 0.14 eV higher at the interface than in its middle. The values are less sure for that.", "Alone, the slab of BAs has states deep in its gap, as a face that isn't fully reconstructed does. Its bare levels, the dipole and the work may therefore be far from a real surface's, and so may the line-up where the crystals hardly bond.", "The joined cell has rearranged, moving an atom of B in BAs by 2.0 Å, and another search could end elsewhere.", "Alone, the slab of BAs has rearranged, moving an atom of B by 2.3 Å. Its bare levels are that slab's, and the work is measured against it."]}, "run_times": ["structure search with the learned potential PET-MAD and D3 (272 atoms): 1,192 s on 16 vCPUs (AMD EPYC).", "r²SCAN+rVV10 potentials and edges of a bulk crystal in our DFT code, 2 runs (2 to 12 atoms): 4 to 5 s each on 16 vCPUs (AMD EPYC).", "HSE06 band edges of a bulk crystal in our DFT code, 2 runs (2 to 12 atoms): 8 to 9 s each on 16 vCPUs (AMD EPYC, Intel Xeon).", "r²SCAN+rVV10 relaxation of a slab in our DFT code, 5 runs (128 to 272 atoms): 90 to 2,231 s each on 16 vCPUs (AMD EPYC).", "r²SCAN+rVV10 single point of a slab in our DFT code, 5 runs (128 to 272 atoms): 42 to 346 s each on 16 vCPUs (AMD EPYC, Intel Xeon)."]}